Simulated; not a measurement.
{"property": "segregation of a dopant, solute or vacancy to a planar fault", "host": "W", "host_structure": "bcc", "fault": "coherent twin boundary on (1 1 2)", "guest": "Ir on a site of W", "series": ["Guests on sites of W at the coherent twin boundary on (1 1 2) in bcc W"], "definition": "A segregation energy is that of the cell with the guest at a site, less that with it at the reference, 9.1 Å from the fault's middle. A negative one means that the fault binds the guest. The crystal is mirrored across the boundary.", "method": "r²SCAN, with plane waves and PAW, in a fixed periodic cell of 168 sites, in which the faults lie 18 Å apart and the guest 9.0 Å from its images. The learned potential PET-MAD, which knows no charge, relaxed 15 starts, with the guest or its neighbours pushed off each site. r²SCAN relaxed every atom, from each ideal site, keeping each start's symmetry, with each grain's centre held sideways, and also the joint centre of the two twin planes. The plane waves faded out smoothly about a cutoff of 570 eV, with Gaussian smearing of 0.2 eV, and energies are taken to zero width. It was relaxed on 4×4×1 k-points, and its energy is on 7×7×2. The DFT code's search for lower electronic states ran on each final structure, on the coarser mesh, and included magnetic ones. PBEsol and RPBE repeated the main sites as single points on r²SCAN's structures, at 330 and 330 eV. The structures were scaled by 0.995 for PBEsol and 1.009 for RPBE, which brings the pure host to that functional's own volume. There is no spin–orbit coupling, and no vibration or temperature. Neighbours are listed out to 3.35 Å, or to 1.22 times the nearest one's distance if that is more.", "known_errors": "These segregation energies haven't been checked against measurements. Wider or longer cells, or denser k-meshes, moved the energies of ten substitutional solutes in nonmagnetic elemental metals by 0.005 eV (5%) on average, and at most by 0.02. Larger cells weren't tried in compounds. A search with three times the starts and no symmetry changed one of 13 cases drawn at random, none of them an interstitial, by over 0.01 eV. That was Ni in TiN, by 0.06, which can leave its site in several directions. A metal's expansion is an estimate, corrected by the finer mesh's stress and a guessed stiffness, and can differ by 0.05 Å from its relaxed structure's.", "segregation_energy_on_the_site_nearest_the_fault's_middle_eV": {"r2SCAN": -0.691, "PBEsol": -0.643, "RPBE": -0.625}, "agreement": "The methods agree on the sign. They span 0.066, or 10% of their mean size.", "lowest_site_near_the_fault": {"height_ang": -1.37, "segregation_energy_eV": {"r2SCAN": -0.804, "PBEsol": -0.766, "RPBE": -0.745}}, "sites": [{"height_ang": 0.0, "segregation_energy_eV": {"r2SCAN": -0.691, "PBEsol": -0.643, "RPBE": -0.625}, "r2SCAN": {"without_the_guest": {"neighbours_ang": "2 W at 2.744, 6 W at 2.787, 4 W at 3.190, 2 W at 3.215", "bader_charge_e": 0.02}, "neighbours_ang": "3 W at 2.753, 4 W at 2.795, 1 W at 2.829, 4 W at 3.142, 2 W at 3.233", "move_off_the_site_ang": 0.05, "bader_charge_e": -1.29, "segregation_on_the_coarser_mesh_eV": -0.698}}, {"height_ang": -1.37, "segregation_energy_eV": {"r2SCAN": -0.804, "PBEsol": -0.766, "RPBE": -0.745}, "r2SCAN": {"without_the_guest": {"neighbours_ang": "1 W at 2.721, 2 W at 2.729, 3 W at 2.743, 2 W at 2.788, 1 W at 3.154, 2 W at 3.161, 2 W at 3.190", "bader_charge_e": -0.02}, "neighbours_ang": "2 W at 2.705, 1 W at 2.713, 1 W at 2.719, 1 W at 2.729, 1 W at 2.812, 2 W at 2.856, 1 W at 3.050, 4 W at 3.133", "move_off_the_site_ang": 0.08, "bader_charge_e": -1.32, "segregation_on_the_coarser_mesh_eV": -0.811}}, {"height_ang": -2.63, "segregation_energy_eV": {"r2SCAN": -0.271}, "r2SCAN": {"without_the_guest": {"neighbours_ang": "2 W at 2.729, 3 W at 2.743, 2 W at 2.752, 1 W at 2.785, 4 W at 3.163, 1 W at 3.172, 1 W at 3.215", "bader_charge_e": 0.0}, "neighbours_ang": "1 W at 2.731, 2 W at 2.752, 2 W at 2.774, 1 W at 2.783, 1 W at 2.792, 1 W at 2.806, 2 W at 3.090, 1 W at 3.130, 2 W at 3.162, 1 W at 3.203", "move_off_the_site_ang": 0.05, "bader_charge_e": -1.32, "segregation_on_the_coarser_mesh_eV": -0.282}}, {"height_ang": -7.81, "segregation_energy_eV": {"r2SCAN": 0.009}, "r2SCAN": {"without_the_guest": {"neighbours_ang": "7 W at 2.745, 1 W at 2.749, 6 W at 3.170", "bader_charge_e": 0.0}, "neighbours_ang": "7 W at 2.770, 1 W at 2.775, 6 W at 3.133", "move_off_the_site_ang": 0.0, "bader_charge_e": -1.32, "segregation_on_the_coarser_mesh_eV": 0.013}}, {"height_ang": -9.11, "role": "the reference", "stands_at_eV": 0.0, "r2SCAN": {"without_the_guest": {"neighbours_ang": "8 W at 2.745, 6 W at 3.169", "bader_charge_e": 0.0}, "neighbours_ang": "8 W at 2.770, 6 W at 3.133", "move_off_the_site_ang": 0.0, "bader_charge_e": -1.32}}], "relaxation_volume_at_the_reference_from_the_cell's_pressure_r2SCAN_ang3": -1.4, "clean_fault_r2SCAN": {"energy_mJ_per_m2": 827, "expansion_along_the_normal_ang": 0.09, "volume_for_each_site_ang3": 16.0}, "perfect_crystal_r2SCAN": {"space_group": "Im-3m (229)", "unstrained_cell_to_which_the_indices_refer": {"a_ang": 3.169, "b_ang": 3.169, "c_ang": 3.169, "alpha": 90.0, "beta": 90.0, "gamma": 90.0}, "bulk_modulus_at_fixed_shape_and_sites_GPa": 319}, "structures_r2SCAN": {"about": "The atoms are those nearest the guest, in Å from it, with z along the fault's normal.", "cell_ang": [[0.0, -8.963, 0.0], [8.233, 4.482, 0.0], [0.0, 0.0, 36.425]], "at_a_height_of_0.0_ang": ["Ir 0.000 0.000 0.000", "W -2.752 0.000 0.000", "W -0.836 0.000 -2.624", "W -0.836 0.000 2.624", "W 0.991 -2.233 -1.356", "W 0.991 -2.233 1.356", "W 0.991 2.233 -1.356", "W 0.991 2.233 1.356", "W 2.829 0.000 0.000", "W -1.748 2.233 -1.353", "W -1.748 2.233 1.353", "W -1.748 -2.233 -1.353", "W -1.748 -2.233 1.353", "W 1.892 0.000 -2.621", "W 1.892 0.000 2.621", "W -3.588 0.000 -2.622", "W -3.588 0.000 2.622", "W 0.070 4.482 0.000", "W 0.074 -2.237 -3.925", "W 0.074 -2.237 3.925", "W 0.074 2.237 -3.925", "W 0.074 2.237 3.925", "W 3.729 -2.237 -1.371", "W 3.729 -2.237 1.371", "W 3.729 2.237 -1.371", "W 3.729 2.237 1.371"], "at_the_reference": ["Ir 0.000 0.000 0.000", "W -0.924 2.262 1.305", "W -0.922 0.000 -2.612", "W 0.922 0.000 2.612", "W 0.924 2.262 -1.305", "W -0.924 -2.262 1.305", "W 0.924 -2.262 -1.305", "W 2.771 0.000 0.000", "W -2.771 0.000 0.000", "W -1.808 0.000 2.558", "W 1.808 0.000 -2.558", "W -1.808 2.216 -1.278", "W 1.808 2.216 1.278", "W -1.808 -2.216 -1.278", "W 1.808 -2.216 1.278", "W -3.655 -2.238 1.292", "W 3.655 2.238 -1.292", "W -3.655 2.238 1.292", "W 3.655 -2.238 -1.292", "W 3.657 0.000 2.584", "W -3.657 0.000 -2.584", "W 0.006 2.238 3.880", "W -0.006 2.238 -3.880", "W 0.006 -2.238 3.880", "W -0.006 -2.238 -3.880", "W 0.000 -4.482 0.000"]}, "run_times": ["r²SCAN relaxation of the perfect crystal, in the DFT code (1 atoms): 11 s on 8 vCPUs (AMD EPYC).", "a search of a boundary's structures on the learned potential PET-MAD (28 atoms): 39 s on 16 vCPUs (Intel Xeon).", "r²SCAN relaxation of a fault, with single points of it and of the perfect crystal, in the DFT code (28 atoms): 978 s on 16 vCPUs (AMD EPYC).", "a search of a guest's sites and forms on the learned potential PET-MAD (168 atoms): 44 s on 16 vCPUs (AMD EPYC).", "r²SCAN runs of the wide cell without a guest, in the DFT code, 2 runs (168 atoms): 366 to 742 s each on 16 vCPUs (AMD EPYC, AMD EPYC 9755).", "r²SCAN relaxation and single point of a guest at one site, in the DFT code, 5 runs (168 atoms): 1,763 to 3,477 s each on 32 vCPUs (AMD EPYC, Intel Xeon).", "PBEsol search for the perfect crystal's volume, in the DFT code (1 atoms): 5 s on 8 vCPUs (AMD EPYC).", "PBEsol single points on r²SCAN's structures, in the DFT code, 3 runs (168 atoms): 1,293 to 1,651 s each on 16 vCPUs (AMD EPYC 9755).", "RPBE search for the perfect crystal's volume, in the DFT code (1 atoms): 5 s on 8 vCPUs (AMD EPYC).", "RPBE single points on r²SCAN's structures, in the DFT code, 3 runs (168 atoms): 1,176 to 2,264 s each on 16 vCPUs (Intel Xeon 6975P-C, Intel Xeon Platinum 8488C)."]}